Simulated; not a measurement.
{"series": "Adsorption of CFx on hydroxylated α-Al₂O₃(0001), with 15.3 bridging OH per nm²", "what_changes": "the number of F", "about": "These values are gathered from the members' own records, and the series may have further members that aren't given here. A pair of members is compared in the methods that have both. The methods disagree on it if two put it in opposite orders, each by more than any stated margin, and it's otherwise too close to tell if one is within that margin. Signs are counted likewise. A percentage is null where the mean size is within the margin. Agreement between methods doesn't show that they're right.", "quantities": [{"quantity": "adsorption energy, in eV", "methods_and_checks": ["Plane-wave PAW DFT, with one adsorbate in a periodic slab's cell. A learned potential proposed the poses, r²SCAN+rVV10 relaxed the best, and the other functionals took its lowest structure, which they relaxed again on metals and left as it was elsewhere, so another form may be lower in them. Each value is for the lowest structure found in which the adsorbate stays whole, counted from the clean slab and the free adsorbate, and is negative for binding. A member that reacted in every start, or in effect in its lowest structure, is missing. Reactions weren't searched for and no barrier was calculated, so a member with no remark on a lower product may be only metastable too. Members can also differ in their cell, as each one's coverage shows, and unlike surfaces in their slab's thickness and in how fully they're ended."], "members": [{"member": "CF", "note": "0.7 per nm²; C bonded to the surface's O at 1.55 Å; its class is unchecked against measurements", "r²SCAN+rVV10": -1.12, "rev-vdW-DF2": -1.06, "RPBE-D3": -0.88, "HSE06-D3": -1.03, "ωB97M-V": -0.8}, {"member": "CF2", "note": "0.7 per nm²; C bonded to the surface's O at 1.57 Å, hydrogen-bonded; its class is unchecked against measurements", "r²SCAN+rVV10": -0.69, "rev-vdW-DF2": -0.59, "RPBE-D3": -0.41, "HSE06-D3": -0.58, "ωB97M-V": -0.49}, {"member": "CF3", "note": "0.7 per nm²; no bond to the surface; its class is unchecked against measurements", "r²SCAN+rVV10": -0.32, "rev-vdW-DF2": -0.25, "RPBE-D3": -0.22, "HSE06-D3": -0.25, "ωB97M-V": -0.28}, {"member": "CF4", "note": "0.7 per nm²; no bond to the surface; its class is unchecked against measurements", "r²SCAN+rVV10": -0.28, "rev-vdW-DF2": -0.2, "RPBE-D3": -0.19, "HSE06-D3": -0.2, "ωB97M-V": -0.27}], "agreement": {"margin": 0.05, "all methods": {"on_each_member's_sign": {"agree": 4, "disagree": 0}, "on_each_pair's_order": {"agree": 5, "disagree": 0, "too_close_to_tell": 1}}, "rev-vdW-DF2 against r²SCAN+rVV10": {"on_each_member's_sign": {"agree": 4, "disagree": 0}, "on_each_pair's_order": {"agree": 5, "disagree": 0, "too_close_to_tell": 1}, "mean_difference": 0.0775, "mean_absolute_difference_as_percent_of_the_mean_size": 12.9, "mean_absolute_difference_in_changes_between_members_as_percent_of_their_mean_size": 4.5}, "RPBE-D3 against r²SCAN+rVV10": {"on_each_member's_sign": {"agree": 4, "disagree": 0}, "on_each_pair's_order": {"agree": 5, "disagree": 0, "too_close_to_tell": 1}, "mean_difference": 0.178, "mean_absolute_difference_as_percent_of_the_mean_size": 29.5, "mean_absolute_difference_in_changes_between_members_as_percent_of_their_mean_size": 24.6}, "HSE06-D3 against r²SCAN+rVV10": {"on_each_member's_sign": {"agree": 4, "disagree": 0}, "on_each_pair's_order": {"agree": 5, "disagree": 0, "too_close_to_tell": 1}, "mean_difference": 0.0875, "mean_absolute_difference_as_percent_of_the_mean_size": 14.5, "mean_absolute_difference_in_changes_between_members_as_percent_of_their_mean_size": 4.5}, "ωB97M-V against r²SCAN+rVV10": {"on_each_member's_sign": {"agree": 4, "disagree": 0}, "on_each_pair's_order": {"agree": 5, "disagree": 0, "too_close_to_tell": 1}, "mean_difference": 0.143, "mean_absolute_difference_as_percent_of_the_mean_size": 23.7, "mean_absolute_difference_in_changes_between_members_as_percent_of_their_mean_size": 37.7}}}]}